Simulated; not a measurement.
{"series": "Defects on a site of O in rock-salt MgO, at the charge -1", "what_changes": "the guest", "about": "These values are gathered from the members' own records, and the series may have further members that aren't given here. A pair of members is compared in the methods that have both. The methods disagree on it if two put it in opposite orders, each by more than any stated margin, and it's otherwise too close to tell if one is within that margin. Signs are counted likewise. A percentage is null where the mean size is within the margin. Agreement between methods doesn't show that they're right.", "quantities": [{"quantity": "the relaxation volume with the Fermi level tied to the valence band's edge, in Å³", "methods_and_checks": ["Plane-wave PAW DFT, from supercells' stresses, with each method on its own lattice. Against measurements, and as a share of their mean size, HSE06 missed the volumes of 12 dopants in Si, Ge, GaAs and diamond by 20% on average, the pressure shifts of 16 levels in Si, Ge, GaAs and InP by 19%, and the traceless dipoles of 6 defects in Si and diamond by 26%, with every clear sign right. Most of those levels' shifts are largely the band's own. No other host was checked, and so no oxide or nitride."], "members": [{"member": "C on a site of O", "HSE06": 9.8, "DD-r²SCAN": 9.7, "r²SCAN": 9.6}, {"member": "N on a site of O", "HSE06": 5.0, "DD-r²SCAN": 5.0, "r²SCAN": 4.8}, {"member": "P on a site of O", "HSE06": 24.8, "DD-r²SCAN": 24.6, "r²SCAN": 24.8}], "agreement": {"margin": 0.7, "all methods": {"on_each_member's_sign": {"agree": 3, "disagree": 0}, "on_each_pair's_order": {"agree": 3, "disagree": 0}}, "DD-r²SCAN against HSE06": {"on_each_member's_sign": {"agree": 3, "disagree": 0}, "on_each_pair's_order": {"agree": 3, "disagree": 0}, "mean_difference": -0.1, "mean_absolute_difference_as_percent_of_the_mean_size": 0.8, "mean_absolute_difference_in_changes_between_members_as_percent_of_their_mean_size": 1.0}, "r²SCAN against HSE06": {"on_each_member's_sign": {"agree": 3, "disagree": 0}, "on_each_pair's_order": {"agree": 3, "disagree": 0}, "mean_difference": -0.133, "mean_absolute_difference_as_percent_of_the_mean_size": 1.0, "mean_absolute_difference_in_changes_between_members_as_percent_of_their_mean_size": 1.0}}}]}